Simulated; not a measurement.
{"formula": "Ca5As2", "space_group": "P-1", "property": "plasma frequency and Fermi velocity", "method": {"name": "r²SCAN+rVV10", "program": "The DFT code and BoltzTraP2 26.3.1", "known_error": "In our tests on 28 metals, its plasma frequencies missed the measured ones by 13% in the median and were mostly too high, most of all in the magnets Fe and FeSn, at 1.7 and 2.6 times the measured."}, "notes": ["BoltzTraP2 interpolated the bands from 702 irreducible k-points. The sums over the Fermi surface are at 300 K, without spin–orbit coupling. The plasma frequency is Drude's, unscreened. All electrons are taken to have one mean free path λ, which isn't calculated. Correlations that make electrons heavier are left out.", "These are the figures of the magnetic order that is given, and can change much with that order."], "caution": "Some of these results are doubtful; see the notes after them.", "values": {"plasma_frequency_eV": 0.59, "rms_fermi_velocity_1e5_m_per_s": 1.96, "resistivity_times_mean_free_path_1e-16_ohm_m2": 289, "lowest_plasma_frequency_eV": 0.39, "highest_plasma_frequency_eV": 0.75, "resistivity_times_mean_free_path_along_best_axis_1e-16_ohm_m2": 192, "resistivity_times_mean_free_path_along_worst_axis_1e-16_ohm_m2": 539}, "structure": {"cell": {"a": 6.766, "b": 7.729, "c": 8.631, "alpha": 96.2, "beta": 109.46, "gamma": 90.17}, "sites": [["Ca", "2i", 0.0032, 0.4213, 0.1939], ["Ca", "2i", 0.1896, 0.9093, 0.177], ["Ca", "2i", 0.2007, 0.1769, 0.5669], ["Ca", "2i", 0.3656, 0.6915, 0.5669], ["Ca", "2i", 0.412, 0.2553, 0.0048], ["As", "2i", 0.2014, 0.9165, 0.8024], ["As", "2i", 0.4313, 0.5866, 0.2304]], "relaxed_in": "r²SCAN+rVV10", "starting_structure": "a guess, made by putting other elements into a known structure and scaling its cell"}, "ground_state": {"method": "r²SCAN+rVV10", "program": "dft", "energy_above_hull_meV_per_atom": 73, "magnetic_order": "antiferromagnetic"}, "notes_on_the_results": {"notes": ["The plasma frequency is 0.75 eV at 15° from [110], 0.57 at 3° from [1−10] and 0.39 at 11° from the normal to the ab plane, with a root mean square of 0.59. On their own k-mesh, these sums have 0.10 states per eV and atom at the Fermi level.", "The resistivity times λ is 192 × 10⁻¹⁶ Ω m² at 14° from [110], 302 at 7° from [1−10] and 539 at 15° from the normal to the ab plane, with a harmonic mean of 289.", "In this method it has few carriers, whose number rests on a slight overlap of the bands, so these figures are only rough.", "The remaining notes are on the crystal's structure and ground state.", "The crystal's relaxation began in space group C2/c with 14 atoms in the primitive cell, and didn't keep that symmetry.", "Only some starts reach its moments, and DFT often gives such a metal moments that the real one lacks, so this one's may not be real.", "The ground state's bands, in r²SCAN+rVV10, touch or overlap only slightly, and that functional can close a real gap."]}, "run_times": {"this_property": ["r²SCAN+rVV10 single point with band energies, 5 runs (14 atoms, 240 k-points, spin-polarised): from 1.7 min (bands at 91 k-points) to 5.6 min (bands at 320 k-points) on 16 vCPUs, summing to 18 min.", "BoltzTraP2, band interpolation and Boltzmann transport, 3 runs (14 atoms, 12 bands): from 3 s (91 irreducible k-points) to 6 s (702 irreducible k-points) on 4 vCPUs (AMD EPYC), summing to 13 s.", "Together these used 4.9 vCPU-hours."]}}